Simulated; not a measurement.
{"property": "local vibrational modes of a defect", "host": "bixbyite Y₂O₃", "formula": "Y2O3", "defect": "Si on a site of Y paired with Zr on a site of Y", "symbol": "Si_Y–Zr_Y", "charge": "-2", "space_group_of_the_host": "Ia-3", "series": ["Local modes of Si on a site of Y paired with another defect, in bixbyite Y₂O₃", "Local modes of Si_Y–Zr_Y in bixbyite Y₂O₃, by charge", "Local modes of Si_Y–Zr_Y(-2) across hosts"], "method": "Every value is calculated by DFT, and not measured, in the plane-wave PAW program VASP 6.6.1, and is in the meta-GGA r²SCAN unless it's under another method's name. The cell has 80 sites, on the lattice of r²SCAN in our DFT code, with one mean-value k-point, a cutoff of 500 eV and the PAW files O_GW_new, Si, Y_sv and Zr_sv_GW. Its charge has a uniform background, and its forces no correction for that. Each run began with a rough one in PBEsol, from neutral atoms, whose mismatch in charge can set off a BRMIX warning there. The form and spin that it starts from were the lowest at this charge in HSE06, in a search of many sites, shapes and spins in our DFT code, on an earlier build, in which this charge is stable for some Fermi levels. That leaves out states whose carrier spreads into the host's bands. Such a search misses a lower form in about 4% of cases. r²SCAN relaxed that start, and moved the light atom (Si#1) by ±0.02 Å along three axes. The other force constants began as the perfect supercell's in r²SCAN, with guessed springs for new bonds. Those that a local mode needs were then calculated, by further moves along it, until at least 95% of it lay along calculated moves. That analysis is by our own code. To compare methods, the screened hybrid HSE06 and the GGAs PBEsol and RPBE were each set to relax the defect in that cell, and to move it there along the highest of those modes, up to three (only the highest of a degenerate set), allowing for a small change in their shape. All keep that one lattice. Each method's own would change its values. There is no dispersion term, spin–orbit coupling, temperature or zero-point expansion of the lattice.", "lab_check": "For modes of heavier atoms, r²SCAN passed a check against 45 measured lines in semiconductors, with none in an oxide. It found no mode for one. Its harmonic values of the rest were 2.0% off on average and 9% at worst, and its changes between defects in one host were 8% off, with the right sign in 269 of the 270 that were over 3%. HSE06 was about 2% off, and PBEsol and RPBE 3 to 4% too low. Over both H and heavier atoms, 45 isotope shifts were 4.6% off. Most of the measured lines were read in abstracts, reviews and tables, and no mode in a gap of the host's bands was among them.", "known_error": "In 95 defects in oxides, nitrides and other crystals with wide gaps, a cell of about twice this size changed local modes by 0.5% on average and 2.6% at most, but for one that relaxed otherwise. A 2×2×2 k-mesh changed those of about 120 defects by 0.2% on average and 3% at most. Harder PAW files at 950 eV changed 115 defects' modes by 0.5% on average and 7% at most. Moving every atom changed three defects' by at most 0.2%. A mode near a band's edge can count as local in one cell and not in another, and one can be missed if it's weakly localised, above all in a gap, or if it lies mostly on a displaced neighbour. Under 1,000 cm⁻¹ HSE06's values, which come from its forces, are now and then rough. ", "definitions": "A local mode here lies outside the perfect crystal's phonon bands (over 1% above their top, or in a gap and 2.5% clear of them), and has at least 30% of its kinetic energy on the light atoms and their neighbours. The defect's other atoms may have modes of their own, which are given apart, and only where they were calculated and lie over 2% above the bands. The point group is that of the atoms within about 3 Å of the defect, to 0.05 Å. Modes that it makes degenerate are given as one, at their mean, since the cell's shape and its k-points can split them, and can lower the point group too. Wavenumbers are harmonic unless they're called anharmonic, and are for each element's commonest isotope. Whether a mode shows in infrared absorption or Raman scattering isn't calculated. A light atom's force constants and own wavenumbers are with every other atom held, along its three principal axes, and aren't lines of a spectrum. Its quartiles are those of the wavenumbers among which its kinetic energy along that axis is shared once all atoms move. Inside the host's bands these are rough, since they rest mostly on the perfect crystal's force constants, and are no sharp lines. A small v is a vacancy.", "notes": ["In the search this charge was not stable in r²SCAN, so it may not occur in equilibrium."], "structure_in_r²SCAN": {"shape": "One Si lies between the sites, with 2 O at 1.77 to 1.80 Å. One Zr lies on a 6-fold site of Y, with 6 O at 1.95 to 2.24 Å. A 6-fold site of Y is empty, 1.07 Å from the Si and 3.56 Å from the Zr. Those two atoms are 3.94 Å apart.", "point_group": "C1", "atoms_Å": {"Si#1": "0.000 0.000 0.000", "O#2": "0.836 0.331 -1.519", "O#3": "0.712 -1.531 0.622", "O#4": "-2.038 0.967 1.954", "Zr#5": "-3.147 -0.604 2.299"}, "largest_force_left_eV/Å": 0.007}, "electrons_in_r²SCAN": {"net_spin_μB": 0, "least_gap_within_one_spin_at_the_k_point_eV": 1.07, "energies_of_other_net_spins_above_it_unrelaxed_eV": {"2 μB": 0.94}}, "top_of_the_host's_phonon_bands_in_r²SCAN": "619 cm⁻¹, from the force constants of a perfect cell of 160 sites. Those lack the long-range field of the longest longitudinal optical waves, which may lie higher, or in a gap. Without that field a gap among the optical bands can also close, and a mode in it then isn't listed.", "local_modes": [{"r²SCAN_wavenumber_cm⁻¹": 673, "degeneracy": 1, "lies": "9% above the host's phonon bands", "motion": "It mainly stretches O#2–Si#1.", "shares_of_its_kinetic_energy": {"O#2": 0.56, "Si#1": 0.18}, "moves_for_a_longest_of_1": {"Si#1": "-0.20 -0.03 0.37", "O#2": "0.46 -0.04 -0.89", "O#3": "0.05 -0.03 -0.06"}, "changes_of_bonds_with_those_moves": {"Si#1–O#2": 1.39}, "isotopes_in_r²SCAN": [{"change": "³⁰Si in place of ²⁸Si at Si#1", "wavenumber_cm⁻¹": 669, "shift_cm⁻¹": -3.8}, {"change": "¹⁸O in place of ¹⁶O at O#2", "wavenumber_cm⁻¹": 653, "shift_cm⁻¹": -19.8}], "by_method_cm⁻¹": {"r²SCAN": 673, "HSE06": 675, "PBEsol": 636, "RPBE": 652}, "methods'_range_as_%_of_their_mean": 5.9}], "modes_above_the_bands_on_the_defect's_other_atoms": [{"r²SCAN_wavenumber_cm⁻¹": 731, "atom_with_the_largest_share": "O (71%), 3.0 Å from the nearest light atom, with Zr at 1.95 Å, Y at 2.19 Å, Y at 2.36 Å and O at 2.72 Å"}], "light_atoms_in_r²SCAN": [{"atom": "Si#1", "neighbours_Å": {"O#2": 1.766, "O#3": 1.799}, "angle_between_them_°": 106, "principal_axes": [{"axis": "-0.32 -0.32 0.89", "force_constant_eV/Å²": 18.1, "own_wavenumber_cm⁻¹": 420, "quartiles_cm⁻¹": [280, 330, 530]}, {"axis": "-0.62 0.78 0.06", "force_constant_eV/Å²": 14.1, "own_wavenumber_cm⁻¹": 370, "quartiles_cm⁻¹": [230, 280, 430]}, {"axis": "0.72 0.53 0.45", "force_constant_eV/Å²": 5.01, "own_wavenumber_cm⁻¹": 221, "quartiles_cm⁻¹": [160, 220, 240]}]}], "bonds_by_method_Å": {"mean from Si#1 to O#2 and O#3": {"r²SCAN": 1.783, "HSE06": 1.786, "PBEsol": 1.805, "RPBE": 1.801}}, "host_crystal": {"primitive_cell_Å": ["5.3045 5.3045 5.3045", "5.3045 -5.3045 -5.3045", "-5.3045 5.3045 -5.3045"], "supercell_matrices": {"80 sites": [[1, 0, 1], [0, 1, 1], [-1, -1, 0]]}}, "run_times": ["r²SCAN relaxation, force constants and local modes, in VASP, in the small cell (80 atoms): 3,086 s on 16 vCPUs (Intel Xeon).", "HSE06 relaxation and displacements, in VASP, in the small cell (80 atoms): 3,542 s on 32 vCPUs (AMD EPYC).", "PBEsol relaxation and displacements, in VASP, in the small cell (80 atoms): 365 s on 16 vCPUs (AMD EPYC).", "RPBE relaxation and displacements, in VASP, in the small cell (80 atoms): 395 s on 16 vCPUs (AMD EPYC).", "r²SCAN single point at another spin, in VASP, in the small cell (80 atoms): 322 s on 16 vCPUs (Intel Xeon)."]}